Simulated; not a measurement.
{"formula": "YRhPt4", "space_group": "Cmmm", "property": "orbital make-up of the electronic states", "method": {"name": "r²SCAN, with Löwdin's projections of the states", "program": "our DFT code", "known_error": "In our tests on 61 crystals, our DFT code and VASP agreed within 0.05 eV on a centre and 1 point on a share nine times in ten, but another choice of orbitals often changes a share by 10 to 60% of itself, and typically moves a centre by 0.1 eV, or by 0.3 for an early metal's d and 0.7 for a metal's p."}, "notes": ["Our DFT code projects the states on free atoms' orbitals, made orthogonal by Löwdin's method, and our own script averages over energy, so counts and shares are approximate.", "A shell's centre is the mean energy of the middle 80% of its filled states, over all its element's atoms, and its marks are the means around their 10% and 90% points. Its count includes its share of the bonds, so a formally empty shell has one too.", "Energies are from the Fermi level, and states are counted down to −12 eV, or −17 for Y 4d. A shell may have gaps between its marks, so its centre is a mean and needn't be a level. Weight in a distant band can pull a mark far out, and the centre too.", "Densities of states are of both spins, and are converged to about 5%, except beside narrow peaks and in dips. Those at the Fermi level are averaged over about 0.1 eV, so beside a steep edge they take in its tail.", "The rest of the states lies in shells that aren't named, such as most elements' outer s, or in no orbital, as between the atoms. Most metals' empty p shells aren't projected on, so their neighbours' counts and shares take in part of that weight.", "The d shell of Y is wide enough to take in part of the neighbours' states, so its weight in the filled states and at the Fermi level can be too high.", "These states are calculated without spin–orbit coupling, which would split Pt 5d."], "values": {"filled_shells": {"Y 4d": {"electrons_per_atom": 1.9, "centre_eV": -3.13, "lower_mark_eV": -6.0, "upper_mark_eV": -0.9}, "Pt 5d": {"electrons_per_atom": 8.9, "centre_eV": -3.54, "lower_mark_eV": -5.9, "upper_mark_eV": -1.2}, "Rh 4d": {"electrons_per_atom": 8.3, "centre_eV": -2.55, "lower_mark_eV": -5.5, "upper_mark_eV": -0.6}}, "states_at_the_fermi_level_per_eV_per_atom": 0.56, "mean_states_per_eV_per_atom_in_ranges_from_the_fermi_level": {"−1.5 to 0 eV": 1.07, "−0.3 to 0 eV": 0.54, "0 to 0.3 eV": 0.68, "0 to 1.5 eV": 0.53}, "shares_at_the_fermi_level_percent": {"Pt 5d": 57, "Rh 4d": 26, "Y 4d": 5, "the rest": 12}, "states_at_the_fermi_level_per_eV_per_atom_of_its_element": {"Y 4d": 0.16, "Pt 5d": 0.48, "Rh 4d": 0.88}}, "structure": {"cell": {"a": 5.306, "b": 9.091, "c": 4.408}, "sites": [["Y", "2a", 0, 0, 0], ["Pt", "4f", 0.25, 0.25, 0.5], ["Pt", "4i", 0, 0.3367, 0], ["Rh", "2c", 0.5, 0, 0.5]], "relaxed_in": "r²SCAN", "starting_structure": "a guess, made by putting other elements into a known structure and scaling its cell"}, "ground_state": {"method": "r²SCAN", "program": "our DFT code", "energy_above_hull_meV_per_atom": 29, "magnetic_order": "none"}, "notes_on_the_results": {"notes": ["Within 1.5 eV of the Fermi level the density of states, per eV and atom and averaged over about 0.1 eV, is highest (1.71) at the lower end of that range. Within 1.5 eV of the Fermi level it is lowest (0.30) at +1.45 eV."]}, "run_times": {"this_property": ["Our DFT code, r²SCAN single point with density of states (6 atoms, 8×8×8 k-mesh, 2,940-point k-mesh for the density of states): 18 s on 16 vCPUs (AMD EPYC)."]}}